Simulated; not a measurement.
{"formula": "ScZrNi", "space_group": "Pnma", "property": "orbital make-up of the electronic states", "method": {"name": "r²SCAN, with Löwdin's projections of the states", "program": "our DFT code", "known_error": "In our tests on 61 crystals, our DFT code and VASP agreed within 0.05 eV on a centre and 1 point on a share nine times in ten, but another choice of orbitals often changes a share by 10 to 60% of itself, and typically moves a centre by 0.1 eV, or by 0.3 for an early metal's d and 0.7 for a metal's p."}, "notes": ["Our DFT code projects the states on free atoms' orbitals, made orthogonal by Löwdin's method, and our own script averages over energy, so counts and shares are approximate.", "A shell's centre is the mean energy of the middle 80% of its filled states, over all its element's atoms, and its marks are the means around their 10% and 90% points. Its count includes its share of the bonds, so a formally empty shell has one too.", "Energies are from the Fermi level, and states are counted down to −12 eV, or −17 for Sc 3d and Zr 4d. A shell may have gaps between its marks, so its centre is a mean and needn't be a level. Weight in a distant band can pull a mark far out, and the centre too.", "Densities of states are of both spins, and are converged to about 5%, except beside narrow peaks and in dips. Those at the Fermi level are averaged over about 0.1 eV, so beside a steep edge they take in its tail.", "The rest of the states lies in shells that aren't named, such as most elements' outer s, or in no orbital, as between the atoms. Most metals' empty p shells aren't projected on, so their neighbours' counts and shares take in part of that weight.", "The d shell of Sc is wide enough to take in part of the neighbours' states, so its weight in the filled states and at the Fermi level can be too high."], "structure": {"cell": {"a": 6.459, "b": 4.546, "c": 7.69}, "sites": [["Sc", "4c", 0.0167, 0.25, 0.1752], ["Zr", "4c", 0.1489, 0.25, 0.5893], ["Ni", "4c", 0.2602, 0.25, 0.9146]], "relaxed_in": "r²SCAN", "starting_structure": "a guess, made by putting other elements into another crystal's structure, and relaxing or resizing it with learned potentials"}, "values": {"filled_shells": {"Sc 3d": {"electrons_per_atom": 1.8, "centre_eV": -1.58, "lower_mark_eV": -3.3, "upper_mark_eV": -0.2}, "Zr 4d": {"electrons_per_atom": 3.3, "centre_eV": -1.85, "lower_mark_eV": -3.4, "upper_mark_eV": -0.4}, "Ni 3d": {"electrons_per_atom": 8.8, "centre_eV": -2.37, "lower_mark_eV": -2.9, "upper_mark_eV": -1.6}}, "states_at_the_fermi_level_per_eV_per_atom": 0.71, "mean_states_per_eV_per_atom_in_ranges_from_the_fermi_level": {"−1.5 to 0 eV": 0.83, "−0.3 to 0 eV": 0.78, "0 to 0.3 eV": 0.6, "0 to 1.5 eV": 1.08}, "shares_at_the_fermi_level_percent": {"Sc 3d": 36, "Zr 4d": 33, "Ni 3d": 13, "the rest": 18}, "states_at_the_fermi_level_per_eV_per_atom_of_its_element": {"Sc 3d": 0.76, "Zr 4d": 0.7, "Ni 3d": 0.28}}, "ground_state": {"method": "r²SCAN", "program": "our DFT code", "energy_above_hull_meV_per_atom": 0, "magnetic_order": "none"}, "notes_on_the_results": {"notes": ["Within 1.5 eV of the Fermi level the density of states, per eV and atom and averaged over about 0.1 eV, is highest (1.95) at +1.25 eV. Within 1.5 eV of the Fermi level it is lowest (0.31) at +0.60 eV."]}, "run_times": {"this_property": ["Our DFT code, r²SCAN single point with density of states (12 atoms, 240 k-points, 1,350-point k-mesh for the density of states): 27 s on 16 vCPUs (AMD EPYC)."]}}